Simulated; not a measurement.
{"material": "Fd-3m HfW₂(100) on Fm-3m MgS(100)", "family": "metals on semiconductors and insulators", "design": {"substrate": "MgS", "film": "HfW2", "fit": 1}, "method": "One abrupt interface between two stoichiometric slabs in vacuum, at 0 K, with the film strained to the substrate. Each crystal was relaxed beforehand in r²SCAN+rVV10 in VASP. The learned potential PET-MAD ranked its faces and endings, and with D3 chose the arrangement, and but for a ferromagnet set the film's thinning and inner displacements and each slab's far face, which DFT holds as they are. r²SCAN+rVV10 in our DFT code (PAW, 480 eV, dipole correction) relaxed up to 6 Å on each side of the interface, and the same atoms of each slab alone, for up to three pairs of endings. The values are those of the pair with the highest work of separation less what its two cuts cost in the potential. Band edges are those of the unstrained bulk crystals in HSE06, plus any spin–orbit shift from r²SCAN in VASP, lined up by the atoms' potentials in each slab's middle, and followed to the interface along any field there.", "check_against_measurements": {"summary": "The barriers were compared with published measurements on 249 pairs, whatever face was measured and with a pair's two barriers related by its measured gap, and were 0.45 eV off for electrons and 0.53 for holes (root mean square), with the largest misses on wide gaps. Their differences between two substrates under one metal beat predicting none, though for electrons only narrowly without the gaps of over 5 eV, but those between two metals on one substrate didn't: they were 0.44 eV off against 0.38, though 70% of those measured at 0.2 eV or more had the right sign. The works were compared with those of 62 pairs, mostly from liquid drops on ceramics or glass and then raised by 28% (the median by which the solid metals' calculated surface energies exceed their liquids' measured surface tensions), and were 0.76 J/m² too high on average, most of all on nitrides, SiC and diamond, and their differences were worse than predicting none (1.04 against 0.54 J/m²). The dipole is unchecked. Where two metals' barriers were calculated to differ by 0.65 eV or more, the measured difference was typically a third of that, so a ranking of metals is the calculation's, and may not hold in real contacts. The 25 electron barriers that were calculated at 0.6 eV or less, with 1.5 eV or more for holes, were 0.5 eV too low on average. About a fifth of the library was added after this comparison: most of its magnets, ordered alloys and semimetals, every crystal of over 24 atoms, and those with Pr, Nd or a noble gas. Eleven electron barriers with those metals, seven of them Cr's, were then 0.77 eV off, or 0.43 without Cr on BN, which was 2.2 eV too low. Three more were stopped unfinished.", "properties": {"electron barrier": {"bar": "missed, with an error in a change of substrate of 0.63 eV, against a bar of 0.40 and 1.31 for predicting no change", "least_change_taken_as_resolved": "0.65 eV"}, "hole barrier": {"bar": "missed, with an error in a change of substrate of 0.80 eV, against a bar of 0.40 and 1.71 for predicting no change", "least_change_taken_as_resolved": "0.8 eV"}}, "failed": {"a barrier's change between two metals on one substrate": "an error of 0.44 eV, against a bar of 0.40 and 0.38 for predicting no change", "work of separation": "an error in a change of 1.04 J/m², against a bar of 0.45 and 0.54 for predicting no change"}}, "known_limit": "Against measurements of liquid metals on crystals with a gap, this method's works of separation did worse than predicting no change. They are those of ideal, clean faces, and can be many times the measured ones, above all on diamond, SiC and nitrides. Where a line on other endings gives only their values, their warnings weren't printed. Such an ending may have a field, charge in its bands, next to no gap or rearranged atoms, as about half of those in a test of junctions did. Our DFT code often warns that a k-mesh, which is shifted off Γ, lacks the crystal's symmetry. For 107 bulk crystals with that warning, the HSE06 gaps were within 0.1 eV of VASP's. Its effect on the slabs is untested.", "warnings": ["Nothing tests whether the two crystals would react, or whether this interface could be grown. Other faces, endings or oxygen contents can give very different values."], "caution": "Some of these results are doubtful; see the notes after them.", "substrate": {"formula": "MgS", "space_group": "Fm-3m", "lattice_lengths_A": [5.18, 5.18, 5.18], "face": "(100)", "cells_in_the_ending": 1, "outer_planes_before_relaxing": "MgS, MgS at 2.6 Å", "hse06_gap_eV": 3.83, "spin_orbit_coupling_included": false, "bare_ionisation_energy_eV": 5.99, "bare_electron_affinity_eV": 2.16}, "film": {"formula": "HfW2", "space_group": "Fd-3m", "lattice_lengths_A": [7.558, 7.558, 7.558], "face": "(100)", "cells_in_the_ending": 1, "outer_planes_before_relaxing": "W₂, Hf at 0.9 Å, W₂ at 1.9 Å, Hf at 2.8 Å", "bare_work_function_eV": 4.23}, "fit": "1 cell of HfW₂(100) on 2 of MgS(100), with [01-1] along [001], in 26.8 Å² and 49 atoms; the film is strained by −3.1% and −3.1% in the plane and +2.9% along its normal", "values": {"electron_barrier_eV": 0.99, "hole_barrier_eV": 2.85, "work_of_separation_J_per_m2": 2.26, "shortest_distance_across_A": 2.57, "interface_dipole_eV": 1.08}, "standard_errors": {}, "definitions": {"electron_barrier_eV": "The substrate's conduction edge less the Fermi level.", "hole_barrier_eV": "The Fermi level less the substrate's valence edge.", "work_of_separation_J_per_m2": "The energy to part the interface into two relaxed slabs, with the film still strained.", "shortest_distance_across_A": "The shortest distance between an atom of the substrate and one of the film.", "interface_dipole_eV": "How far joining raises the film's levels against the substrate's, from where a common vacuum level puts them."}, "search": ["the learned potential PET-MAD, with D3's dispersion, relaxed 32 placings of 2 pairs of endings, and has a work of separation of 2.41 J/m² for this one", "MgS ends, before relaxing and in one cell of its face, in MgS, MgS at 2.6 Å", "HfW₂ ends, before relaxing and in one cell of its face, in W₂, Hf at 0.9 Å, W₂ at 1.9 Å, Hf at 2.8 Å"], "other_endings": ["in the same DFT with HfW₂ ending in Hf, W₂ at 0.9 Å, Hf at 1.9 Å, W₂ at 2.8 Å, which ranks 0.48 J/m² behind: electron barrier 0.92 eV, hole barrier 2.92 eV, dipole +0.97 eV and work of separation 1.79 J/m²"], "bonding": "shortest distance across 2.57 Å (W–S, the film's atom first); contacts within 1.17 times their covalent radii and 0.7 Å of both atoms' shortest: W–S 14.9 per nm² at 2.57–2.58 Å, Hf–S 3.7 per nm² at 2.82 Å, W–Mg 29.8 per nm² at 2.83–3.09 Å, Hf–Mg 7.5 per nm² at 3.12 Å", "structure": {"cell_A": [[3.663, 3.663, 0.0], [-3.663, 3.663, 0.0], [0.0, 0.0, 43.2]], "symbols": "Mg S Mg S Mg S Mg S Mg S Mg S Mg S Mg S Mg S Mg S Mg S Mg S Mg S Mg S Hf W W Hf W W Hf W W Hf W W Hf W W Hf W W Hf W W", "substrate_atoms": 28, "positions_from_the_learned_potential_A": [[3.66, 3.66, 6.73], [-1.83, 5.49, 6.55], [-1.83, 5.49, 9.16], [-0.0, 3.66, 9.24], [0.0, 0.0, 11.81], [1.83, 1.83, 11.81], [1.83, 1.83, 14.4], [-0.0, 3.66, 14.4], [0.0, 0.0, 16.99], [1.83, 1.83, 16.99], [-1.8, 5.47, 19.52], [-0.02, 0.02, 19.64], [-0.22, 0.23, 22.03], [-1.69, 5.37, 22.17], [-0.0, 3.66, 6.73], [1.83, 5.49, 6.55], [1.83, 5.49, 9.16], [-0.0, 7.32, 9.24], [0.0, 3.66, 11.81], [-1.83, 1.83, 11.81], [1.83, 5.49, 14.4], [3.66, 3.66, 14.4], [0.0, 3.66, 16.99], [1.83, 5.49, 16.99], [-1.86, 1.86, 19.5], [0.03, 3.64, 19.61], [0.59, 3.08, 23.56], [-1.93, 1.93, 22.67], [-1.17, 4.84, 36.65], [-0.26, 2.08, 35.93], [1.59, 3.93, 35.93], [-3.0, 3.01, 34.91], [-0.25, 3.92, 33.98], [1.57, 2.09, 33.98], [-1.17, 1.18, 33.0], [-0.25, 5.75, 32.03], [-2.09, 3.92, 32.03], [0.66, 3.01, 31.06], [-0.26, 0.26, 30.09], [-2.09, 2.09, 30.09], [-1.17, 4.84, 29.11], [-0.26, 2.09, 28.14], [1.58, 3.92, 28.14], [-3.0, 3.01, 27.17], [-0.27, 3.94, 26.19], [1.57, 2.1, 26.2], [-1.15, 1.15, 25.25], [-0.25, 5.77, 24.24], [-2.1, 3.92, 24.24]], "relaxed_positions_A": [[3.66, 3.66, 6.73], [-1.83, 5.49, 6.55], [-1.83, 5.49, 9.16], [-0.0, 3.66, 9.24], [0.0, 0.0, 11.81], [1.83, 1.83, 11.81], [1.83, 1.83, 14.4], [0.0, 3.66, 14.4], [0.0, 0.0, 16.99], [1.83, 1.83, 16.99], [-1.8, 5.46, 19.56], [-0.02, 0.02, 19.63], [-0.2, 0.2, 22.05], [-1.71, 5.38, 22.18], [-0.0, 3.66, 6.73], [1.83, 5.49, 6.55], [1.83, 5.49, 9.16], [-0.0, 7.32, 9.24], [0.0, 3.66, 11.81], [-1.83, 1.83, 11.81], [1.83, 5.49, 14.4], [3.66, 3.66, 14.4], [0.0, 3.66, 16.99], [1.83, 5.49, 16.99], [-1.86, 1.86, 19.55], [0.02, 3.64, 19.56], [0.58, 3.09, 23.57], [-1.89, 1.89, 22.67], [-1.17, 4.85, 36.68], [-0.26, 2.09, 35.95], [1.58, 3.94, 35.96], [-3.01, 3.01, 34.93], [-0.26, 3.93, 34.01], [1.57, 2.1, 34.01], [-1.18, 1.18, 33.03], [-0.26, 5.76, 32.06], [-2.09, 3.93, 32.06], [0.66, 3.01, 31.09], [-0.26, 0.27, 30.11], [-2.09, 2.1, 30.12], [-1.18, 4.85, 29.13], [-0.26, 2.09, 28.16], [1.57, 3.93, 28.16], [-3.0, 3.0, 27.2], [-0.27, 3.94, 26.21], [1.57, 2.1, 26.21], [-1.16, 1.16, 25.3], [-0.24, 5.77, 24.26], [-2.1, 3.9, 24.26]], "largest_force_eV_per_A": 0.069}, "notes_on_the_results": {"warnings": ["The interface has rearranged, moving an atom of Mg in MgS by 1.6 Å. The work includes that, and another search could end elsewhere."]}, "run_times": ["structure search with the learned potential PET-MAD and D3 (49 atoms): 87 s on 16 vCPUs (AMD EPYC).", "r²SCAN+rVV10 potentials and edges of a bulk crystal in our DFT code (2 atoms): 3 s on 16 vCPUs (AMD EPYC).", "HSE06 band edges of a bulk crystal in our DFT code (2 atoms): 4 s on 16 vCPUs (AMD EPYC).", "r²SCAN+rVV10 relaxation of a slab in our DFT code, 5 runs (21 to 49 atoms): 18 to 120 s each on 16 vCPUs (AMD EPYC).", "r²SCAN+rVV10 single point of a slab in our DFT code, 5 runs (21 to 49 atoms): 11 to 70 s each on 16 vCPUs (AMD EPYC)."]}